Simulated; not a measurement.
{"property": "nucleation of a metal on a surface: a small cluster", "metal": "Nb", "atoms": 2, "substrate": "Si(100)-(2×1), with one H on each dimer atom", "series": ["Nb clusters on Si(100)-(2×1), with one H on each dimer atom, by the number of atoms", "Clusters of 2 atoms on Si(100)-(2×1), with one H on each dimer atom, by the metal", "Clusters of 2 Nb atoms, by the substrate"], "slab": "The slab was cut from the bulk crystal, with 7 atomic layers and an H-capped back. The lowest 2 layers and their H are held. Its cell has 80 atoms. This is the flat monohydride, whereas a wafer that was last cleaned in HF is rougher and richer in H.", "method": "Plane-wave PAW DFT, with a dipole correction, a 2×2 k-mesh shifted off Γ and 0.03 eV of Gaussian smearing, from which the energies are extrapolated to none. r²SCAN+rVV10 (cutoff 510 eV) chose the structures. PBEsol (510 eV) and rev-vdW-DF2 (510 eV) relaxed those again wherever they give a value, with no wider search. All are on r²SCAN+rVV10's lattice. HSE06+D3(BJ) (510 eV) gives single points on r²SCAN+rVV10's structures. In the DFT code each final energy had a search for lower electronic states with collinear spins, which doesn't try every magnetic order. There is no spin–orbit, zero-point or thermal term, and no vibrations were calculated. The free atom is in each method's lowest state, which needn't be the real atom's.", "search": "The learned potentials PET-MAD-S v1.6.0 and PET-OMat-S v1.0.0 (with D3) and a third one relaxed 486 random, grown and altered starts, some of them as deep as the lone adatom, and any that split or came within 4.3 Å of its periodic image was dropped. r²SCAN+rVV10 at 450 eV on a 1×1 k-mesh shifted off Γ began to relax 17 of their low structures, and went on with 7, of which 3 had the full settings. A potential also chose some of the relaxations' steps, but every structure here ends on DFT's own forces (at most 0.06 eV/Å, or 0.08 in the other relaxed methods). The lone adatom was relaxed from a structure that another search had found.", "definitions": "On the learned potentials most of this metal's clusters break bonds of this surface, so flat and heaped ones aren't compared. The energies are of the lowest structure that was met by relaxing clusters onto the surface, and include any reaction, so the binding against free atoms is only a lower bound. A positive binding is a gain.", "known_errors": "This method missed our own marks against measurements. In r²SCAN+rVV10, dimers' binding on metals had a median error of 47% (0.09 eV; always guessing the measured median gives 34%), too strong in 6 of 14, with the right sign in 10 of 11 changes over 0.1 eV. Lone atoms' binding, nearly all on metals, had a median error of 26% (0.53 eV; always guessing the measured median gives 15%), too strong in 21 of 26, with the right sign in 48 of 62 changes over 0.1 eV. Whether the flat cluster of six is the lower gave the observed wetting in 50 of 59 pairs, and wrongly said 'wets' in 9 and 'does not wet' in 0, while guessing that metals alone are wetted gets 50. No nitride, silica or passivated face was among these. A search of twice the effort from another seed, on 5 random pairs of this sort, ended over 0.1 eV lower for 3 of 10 structures and as much higher for 1 (by at most 0.6 eV, or 4% of that one's binding against free atoms).", "doubts": ["Some of these results are doubtful; see the notes after them."], "energies_eV": {"binding per atom, against lone adatoms": {"r²SCAN+rVV10": 0.62, "PBEsol": 0.53, "rev-vdW-DF2": 0.59, "HSE06+D3(BJ)": 0.57}, "energy per atom over the bulk metal": {"r²SCAN+rVV10": 2.06, "PBEsol": 1.78, "rev-vdW-DF2": 2.14}, "binding per atom, against free atoms": {"r²SCAN+rVV10": 4.7, "PBEsol": 5.92, "rev-vdW-DF2": 5.21, "HSE06+D3(BJ)": 4.88}}, "agreement_on_the_sign": {"binding per atom, against lone adatoms": "all 4 methods agree"}, "structures_in_r²SCAN+rVV10": {"surface_cell_ang": [[10.87, 0.0], [0.0, 10.87]], "lowest": {"shape": "a line", "distances_between_neighbours_ang": [3.34], "each_atom's_nearest_in_the_slab_ang": ["Si 2.49, Si 2.53, Si 2.56, Si 2.61, Si 2.70", "Si 2.41, Si 2.49, Si 2.51, Si 2.51, Si 2.57, Si 2.63"], "heights_over_the_clean_slab's_highest_atom_but_H_ang": [-1.04, -1.18], "slab_bonds_parted": {"Si–Si": 2}, "largest_move_of_a_slab_atom_but_H_ang": 1.08, "bader_charge_e": 1.59, "atoms'_Hirshfeld_moments_muB": [0.9, 0.2], "moment_of_the_cell_muB": 2.0, "highest_filled_and_lowest_empty_level_on_the_mesh_from_the_vacuum_eV": [-4.28, -4.01], "binding_within_the_cluster_lifted_off_and_frozen_eV": 1.03, "binding_of_that_frozen_cluster_to_the_slab_eV": 8.36, "distance_to_its_periodic_image_ang": 8.8, "atoms_from_its_middle_ang": ["Nb 1.18 -1.18 0.07", "Nb -1.18 1.18 -0.07"], "nearest_slab_atoms_ang": ["Si -2.53 2.51 1.42", "Si 0.26 0.34 1.81", "Si 0.01 2.80 -1.54", "Si -2.77 -0.07 -1.56", "Si 2.74 0.09 -1.47", "Si -0.14 -2.72 -1.49", "Si -1.43 -1.38 0.04", "Si 1.44 1.50 -0.01", "Si -1.40 1.38 -2.88", "Si 1.29 -1.31 -2.80", "Si -4.05 1.36 -0.03", "Si -1.37 4.06 -0.01", "Si 1.34 -4.08 -0.08", "Si 4.11 -1.36 -0.08", "Si 3.15 -3.15 1.17"]}}, "states_in_HSE06+D3(BJ)": {"lowest": {"moment_of_the_cell_muB": 2.0, "highest_filled_and_lowest_empty_level_on_the_mesh_from_the_vacuum_eV": [-4.37, -3.8]}, "clean slab": {"band_edges_from_the_vacuum_on_a_2x2_mesh_through_Gamma_eV": [-5.43, -3.59]}}, "lone_adatom": {"binding_against_the_free_atom_eV": {"r²SCAN+rVV10": 4.08, "PBEsol": 5.39, "rev-vdW-DF2": 4.62, "HSE06+D3(BJ)": 4.31}, "in_r²SCAN+rVV10": {"each_atom's_nearest_in_the_slab_ang": ["H 1.96, Si 2.40, Si 2.51, Si 2.52, Si 2.57, Si 2.69, Si 2.69"], "heights_over_the_clean_slab's_highest_atom_but_H_ang": [-1.14], "slab_bonds_parted": {"Si–Si": 1}, "largest_move_of_a_slab_atom_but_H_ang": 1.12, "bader_charge_e": 0.87, "atoms'_Hirshfeld_moments_muB": [0.5], "moment_of_the_cell_muB": 1.0, "highest_filled_and_lowest_empty_level_on_the_mesh_from_the_vacuum_eV": [-4.4, -3.95]}}, "free_atom's_unpaired_electrons": {"r²SCAN+rVV10": 5.0, "PBEsol": 5.0, "rev-vdW-DF2": 5.0, "HSE06+D3(BJ)": 5.0}, "bulk_metal_cohesive_energy_eV": {"r²SCAN+rVV10": 6.76, "PBEsol": 7.7, "rev-vdW-DF2": 7.34}, "clean_slab_in_r²SCAN+rVV10": {"band_edges_from_the_vacuum_on_a_2x2_mesh_through_Gamma_eV": [-5.19, -3.77]}, "notes_on_the_results": {"doubts": ["The lone adatom lies 1.1 Å below the slab's highest atom but H, and so in the surface or a hollow of it.", "An atom of the lowest cluster lies 1.2 Å below the slab's highest atom but H, and so in the surface or a hollow of it.", "The cluster that the energies use lies wholly beneath the slab's top layer, so they say nothing of how the metal binds to this surface or wets it.", "On the learned potentials, bonds of the slab parted under 100% of the clusters of four that were let down on it. Such structures are many, so a lower one may well have been missed, for the lone adatom too.", "The program questioned the state or energy of the free atom in PBEsol (fractionally_occupied_shell) and the free atom in rev-vdW-DF2 (fractionally_occupied_shell)."]}, "run_times": ["relaxations with a learned potential, and not DFT, 3 runs (81 to 82 atoms): 9 to 11 s each on one shared H100.", "search for a cluster's structures on the learned potential PET-MAD-S v1.6.0, 2 runs (81 to 82 atoms): 283 to 760 s each on 8 vCPUs (AMD EPYC, Intel Xeon).", "search for a cluster's structures on the learned potential PET-OMat-S v1.0.0, 2 runs (81 to 82 atoms): 287 to 599 s each on 8 vCPUs (AMD EPYC).", "r²SCAN+rVV10 points of a first look at a cluster, in the DFT code, 12 runs (81 to 82 atoms): 11 to 16 s each on one H100.", "r²SCAN+rVV10 points of a first look at a cluster (first steps chosen on PET-MAD-S v1.6.0, corrected to them), in the DFT code, 6 runs (81 to 82 atoms): 19 to 30 s each on one H100.", "r²SCAN+rVV10 points of a first look at a cluster (first steps chosen on PET-OMat-S v1.0.0, corrected to them), in the DFT code, 7 runs (81 to 82 atoms): 18 to 29 s each on one H100.", "r²SCAN+rVV10 points that relax a cluster, in the DFT code, 3 runs (82 atoms): 9 to 12 s each on one H100.", "r²SCAN+rVV10 points that relax a cluster, with the search for lower states, in the DFT code, 4 runs (81 to 82 atoms): 15 to 45 s each on one H100.", "search for a cluster's structures at the lone adatom's depth, on the learned potential PET-MAD-S v1.6.0, 3 runs (82 atoms): 87 to 121 s each on 16 vCPUs (AMD EPYC, Intel Xeon).", "search for a cluster's structures at the lone adatom's depth, on the learned potential PET-OMat-S v1.0.0, 3 runs (82 atoms): 53 to 90 s each on 16 vCPUs (AMD EPYC, Intel Xeon).", "r²SCAN+rVV10 points that relax a cluster (first steps chosen on PET-OMat-S v1.0.0, corrected to them), in the DFT code, 4 runs (81 to 82 atoms): 17 to 33 s each on one H100.", "r²SCAN+rVV10 points that relax a cluster (first steps chosen on PET-MAD-S v1.6.0, corrected to them), in the DFT code (82 atoms): 19 s on one H100.", "r²SCAN+rVV10 points that relax a cluster, with the search for lower states (first steps chosen on PET-OMat-S v1.0.0, corrected to them), in the DFT code (82 atoms): 55 s on one H100.", "PBEsol points that relax a cluster, with the search for lower states (first steps chosen on PET-OMat-S v1.0.0, corrected to them), in the DFT code (82 atoms): 26 s on one H100.", "rev-vdW-DF2 points that relax a cluster, with the search for lower states (first steps chosen on PET-OMat-S v1.0.0, corrected to them), in the DFT code (82 atoms): 34 s on one H100.", "HSE06+D3(BJ) single point of a cluster on its slab, with the search for lower states, in the DFT code, 3 runs (81 to 82 atoms): 26 to 41 s each on one H100.", "r²SCAN+rVV10 single points of a cluster lifted off its slab, with the search for lower states, in the DFT code (2 atoms): 50 s on one H100.", "r²SCAN+rVV10 relaxation of a clean slab (80 atoms): 55 s on 16 vCPUs (AMD EPYC).", "test of whether clusters break a slab's bonds, on the learned potential PET-MAD-S v1.6.0 (84 atoms): 230 s on 4 vCPUs (AMD EPYC).", "test of whether clusters break a slab's bonds, on the learned potential PET-OMat-S v1.0.0 (84 atoms): 204 s on 4 vCPUs (AMD EPYC).", "drawing of a cluster's random starts, 5 runs (81 to 83 atoms): 2 to 3 s each on 4 vCPUs (AMD EPYC, Intel Xeon).", "PBEsol relaxation of a clean slab, 2 runs (80 atoms): 13 to 35 s each on 16 vCPUs (AMD EPYC).", "PBEsol points that relax a cluster, with the search for lower states, in the DFT code, 2 runs (81 atoms): 17 to 24 s each on one H100.", "rev-vdW-DF2 relaxation of a clean slab, 2 runs (80 atoms): 22 to 52 s each on 16 vCPUs (AMD EPYC).", "rev-vdW-DF2 points that relax a cluster, with the search for lower states, in the DFT code, 2 runs (81 atoms): 15 to 34 s each on one H100.", "r²SCAN+rVV10 single point of a clean slab, with the search for lower states, in the DFT code (80 atoms): 62 s on 16 vCPUs (AMD EPYC).", "r²SCAN+rVV10 states of a free atom in the DFT code (1 atoms): 89 s on 8 vCPUs (AMD EPYC).", "r²SCAN+rVV10 relaxation of a bulk metal in the DFT code (1 atoms): 17 s on 8 vCPUs (AMD EPYC).", "r²SCAN+rVV10 single point of a clean slab, for its band edges, in the DFT code (80 atoms): 10 s on one H200.", "PBEsol single point of a clean slab, with the search for lower states, in the DFT code (80 atoms): 42 s on 16 vCPUs (AMD EPYC).", "PBEsol states of a free atom in the DFT code (1 atoms): 17 s on 8 vCPUs (AMD EPYC).", "PBEsol relaxation of a bulk metal in the DFT code (1 atoms): 14 s on 8 vCPUs (AMD EPYC).", "rev-vdW-DF2 single point of a clean slab, with the search for lower states, in the DFT code (80 atoms): 49 s on 16 vCPUs (AMD EPYC).", "rev-vdW-DF2 states of a free atom in the DFT code (1 atoms): 48 s on 8 vCPUs (AMD EPYC).", "rev-vdW-DF2 relaxation of a bulk metal in the DFT code (1 atoms): 13 s on 8 vCPUs (AMD EPYC).", "HSE06+D3(BJ) single point of a clean slab, with the search for lower states, in the DFT code (80 atoms): 26 s on one H200.", "HSE06+D3(BJ) states of a free atom in the DFT code (1 atoms): 251 s on 8 vCPUs (AMD EPYC).", "HSE06+D3(BJ) single point of a clean slab, for its band edges, in the DFT code (80 atoms): 11 s on one H100."]}